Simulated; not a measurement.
{"formula": "Cs2NaGdI6", "space_group": "Fm-3m", "property": "effective masses", "method": {"name": "r²SCAN+rVV10 without spin–orbit coupling or phonons, as the bare bands' conductivity masses, averaged over each edge's carriers at 300 K", "program": "The DFT code and BoltzTraP2 26.3.1"}, "notes": ["The distance to the next band is the least at one k-point, among the states within 0.1 eV of the edge.", "A density-of-states mass is that of one band with both spins which would hold as many carriers.", "Spin–orbit coupling on its heavy atoms can change the masses markedly.", "Spin–orbit coupling splits a degenerate valence top, and in our tests on nine cubic crystals made the holes' density-of-states mass 1.8 times lighter.", "The moments are held in their order, which a real crystal may have lost at 300 K. Another order, even of nearly the same energy, can halve or double a heavy mass.", "Values are capped at 50 mₑ. A heavier mass is only rough, and the interpolation's noise can make it far too light.", "The remaining notes are on the crystal's structure and ground state.", "The gap of a halide in r²SCAN+rVV10 is typically 25 to 35% too narrow, by our tests.", "With spin–orbit coupling a gap in r²SCAN+rVV10 is usually too narrow, so it needn't be nearer the real one than the gap without.", "r²SCAN+rVV10 can choose the wrong magnetic order, or give one to a crystal that really has none."], "caution": "Some of these results are doubtful; see the notes after them.", "structure": {"cell": {"a": 12.152}, "sites": [["Cs", "8c", 0.25, 0.25, 0.25], ["Na", "4a", 0, 0, 0], ["Gd", "4b", 0.5, 0.5, 0.5], ["I", "24e", 0.2517, 0, 0]], "relaxed_in": "r²SCAN+rVV10", "starting_structure": "a guess, made by putting other elements into another crystal's structure, and relaxing or resizing it with learned potentials"}, "values": {"electron_mass_mₑ": "over 50", "electron_density_of_states_mass_mₑ": 26, "effective_density_of_conduction_states_at_300_K_per_cm3": 3.3e+21, "conduction_bottom_at": "Γ", "distance_to_the_next_conduction_band_of_its_spin_eV": 0.04, "distance_to_the_conduction_bottom_of_the_other_spin_eV": 0.71, "hole_mass_mₑ": 1.3, "hole_density_of_states_mass_mₑ": 4.9, "effective_density_of_valence_states_at_300_K_per_cm3": 2.7e+20, "valence_top_at": "Γ", "distance_to_the_next_valence_band_of_its_spin_eV": 0.0, "distance_to_the_valence_top_of_the_other_spin_eV": 0.01}, "ground_state": {"method": "r²SCAN+rVV10", "program": "dft", "energy_above_hull_meV_per_atom": 11, "magnetic_order": "ferromagnetic", "kind_of_order_is_decided_in_this_method": false}, "notes_on_the_results": {"notes": ["Electrons, whose edge lies at Γ: 540 mₑ in all directions. Their density-of-states mass, that of one band with both spins which would hold as many carriers as all their valleys do, is 25.7 mₑ. At the edge's own wavevector, the next band of its spin lies 0.06 eV higher. Among the states within 0.1 eV of the edge, that vertical distance falls to about 0.04 eV. The other spin's edge lies about 0.71 eV higher.", "Three bands of one spin meet at the valence top, to within 5 meV.", "HSE06 puts the conduction bottom in the other spin, so the electrons' masses may differ from these.", "The conduction bottom is probably gadolinium's empty 4f level, as it chiefly was in 161 of the 162 similar crystals with such heavy electrons whose edges we analysed. The electrons' masses then depend strongly on where that level falls, and in one repeat a second code's was nearly three times as heavy.", "The remaining notes are on the crystal's structure and ground state.", "The magnetic order is undecided, since the lowest states are too close to rank with confidence. The spins lie 8.6 Å or more apart and hardly couple, so they would be paramagnetic at all but the lowest temperatures."], "on_the_method": {"known_error": "We have no test on magnets or on bands as narrow as its electrons', whose masses depend strongly on the functional, and whose real carriers often hop as small polarons."}}, "run_times": {"this_property": ["r²SCAN+rVV10 single point with band energies, 6 runs (10 atoms, 108 k-points, spin-polarised): from 8 s (bands at 25 k-points) to 83 s (bands at 320 k-points) on 16 vCPUs, summing to 4.2 min.", "BoltzTraP2, band interpolation and Boltzmann transport (10 atoms, 19 bands, 230 irreducible k-points): 7 s on 4 vCPUs (AMD EPYC).", "Together these used 67 vCPU-minutes."]}}